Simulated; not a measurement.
{"formula": "Cs2RaI4", "space_group": "C2/m", "property": "orbital make-up of the electronic states", "method": {"name": "r²SCAN+rVV10, with Löwdin's projections of the states", "program": "our DFT code", "known_error": "In our tests on 61 crystals, our DFT code and VASP agreed within 0.05 eV on a centre and 1 point on a share nine times in ten, but another choice of orbitals often changes a share by 10 to 60% of itself, and typically moves a centre by 0.1 eV, or by 0.3 for an early metal's d and 0.7 for a metal's p."}, "notes": ["Our DFT code projects the states on free atoms' orbitals, made orthogonal by Löwdin's method, and our own script averages over energy, so counts and shares are approximate.", "A shell's centre is the mean energy of the middle 80% of its filled states, over all its element's atoms, and its marks are the means around their 10% and 90% points. Its count includes its share of the bonds, so a formally empty shell has one too.", "Energies are from the valence-band top, and states are counted down to −17 eV. A shell may have gaps between its marks, so its centre is a mean and needn't be a level. Weight in a distant band can pull a mark far out, and the centre too.", "The shares of the highest filled and the lowest empty state are means over any states that are degenerate with them. Those within 0.3 eV can differ, since a flatter band nearby can outweigh that state.", "The rest of the states lies in shells that aren't named, such as most elements' outer s, or in no orbital, as between the atoms. Most metals' empty p shells aren't projected on, so their neighbours' counts and shares take in part of that weight.", "The empty d shell of Ra is projected on for the shares, and not for the counts.", "The empty d shell of Cs isn't projected on, so the other atoms' shares take in part of that weight.", "The d shell of Ra is wide enough to take in part of the neighbours' states, so its weight in the filled states can be too high.", "These states are calculated without spin–orbit coupling, which would split Cs 5p and I 5p.", "The remaining notes are on the crystal's structure and ground state.", "Nearly all the compounds of Ra from which the hull is built are copies of like elements' compounds, so a missing competing phase is likelier than usual.", "The gap of a halide in r²SCAN+rVV10 is typically 25 to 35% too narrow, by our tests.", "With spin–orbit coupling a gap in r²SCAN+rVV10 is usually too narrow, so it needn't be nearer the real one than the gap without."], "values": {"filled_shells": {"Cs 5p": {"electrons_per_atom": 6.0, "centre_eV": -7.42, "lower_mark_eV": -7.6, "upper_mark_eV": -7.3}, "I 5p": {"electrons_per_atom": 5.8, "centre_eV": -0.94, "lower_mark_eV": -1.7, "upper_mark_eV": -0.3}}, "shares_within_0.3_eV_of_the_valence_band_top_percent": {"I 5p": 97, "Ra 6d": 1, "the rest": 2}, "shares_within_0.3_eV_of_the_conduction_band_bottom_percent": {"Ra 6d": 70, "I 5p": 2, "the rest": 28}, "shares_of_the_highest_filled_state_percent": {"I 5p": 99, "the rest": 1}, "shares_of_the_lowest_empty_state_percent": {"Ra 6d": 69, "I 5p": 1, "the rest": 30}}, "structure": {"cell": {"a": 14.34, "b": 5.296, "c": 10.46, "beta": 114.59}, "sites": [["Cs", "4i", 0.3502, 0, 0.3349], ["Ra", "2a", 0, 0, 0], ["I", "4i", 0.0742, 0, 0.3631], ["I", "4i", 0.3241, 0, 0.924]], "relaxed_in": "r²SCAN+rVV10", "starting_structure": "a guess, made by putting other elements into another crystal's structure, with its cell estimated from like compounds, by learned potentials and a fit to DFT's volumes"}, "ground_state": {"method": "r²SCAN+rVV10", "program": "our DFT code", "energy_above_hull_meV_per_atom": 57, "magnetic_order": "none"}, "notes_on_the_results": {"notes": ["The highest energy at which Cs 5p holds most of the states is −7.28 eV, and the next band begins 5.20 eV above that."]}, "run_times": {"this_property": ["Our DFT code, r²SCAN+rVV10 single point with density of states, 2 runs (7 atoms, 6×6×6 k-mesh, 12×12×12 k-mesh for the density of states): 41 s to 1.8 min each on 16 vCPUs.", "Of these, the runs added for the analysis of the shells (methods run: r²SCAN+rVV10) used 28 vCPU-minutes.", "Of these, the runs added for the analysis of the band edges (methods run: r²SCAN+rVV10) used 11 vCPU-minutes.", "A calculation may also rest on runs that weren't added for it."]}}